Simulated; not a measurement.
{"formula": "PtBiAs", "space_group": "P2_13", "property": "orbital make-up of the electronic states", "method": {"name": "r²SCAN, with Löwdin's projections of the states", "program": "our DFT code", "known_error": "In our tests on 61 crystals, our DFT code and VASP agreed within 0.05 eV on a centre and 1 point on a share nine times in ten, but another choice of orbitals often changes a share by 10 to 60% of itself, and typically moves a centre by 0.1 eV, or by 0.3 for an early metal's d and 0.7 for a metal's p."}, "notes": ["Our DFT code projects the states on free atoms' orbitals, made orthogonal by Löwdin's method, and our own script averages over energy, so counts and shares are approximate.", "A shell's centre is the mean energy of the middle 80% of its filled states, over all its element's atoms, and its marks are the means around their 10% and 90% points. Its count includes its share of the bonds, so a formally empty shell has one too.", "Energies are from the Fermi level, and states are counted down to −12 eV, or −17 for Bi 6s, Bi 6p, As 4s and As 4p. A shell may have gaps between its marks, so its centre is a mean and needn't be a level. Weight in a distant band can pull a mark far out, and the centre too.", "Densities of states are of both spins, and are converged to about 5%, except beside narrow peaks and in dips. Those at the Fermi level are averaged over about 0.1 eV, so beside a steep edge they take in its tail.", "The rest of the states lies in shells that aren't named, such as most elements' outer s, or in no orbital, as between the atoms. Most metals' empty p shells aren't projected on, so their neighbours' counts and shares take in part of that weight.", "These states are calculated without spin–orbit coupling, which would split Bi 6p and Pt 5d."], "values": {"filled_shells": {"Pt 5d": {"electrons_per_atom": 8.8, "centre_eV": -3.84, "lower_mark_eV": -5.5, "upper_mark_eV": -2.3}, "Bi 6s": {"electrons_per_atom": 1.8, "centre_eV": -11.04, "lower_mark_eV": -12.9, "upper_mark_eV": -5.8}, "Bi 6p": {"electrons_per_atom": 3.0, "centre_eV": -3.32, "lower_mark_eV": -7.5, "upper_mark_eV": -0.7}, "As 4s": {"electrons_per_atom": 1.7, "centre_eV": -11.12, "lower_mark_eV": -12.9, "upper_mark_eV": -5.5}, "As 4p": {"electrons_per_atom": 3.5, "centre_eV": -3.5, "lower_mark_eV": -6.6, "upper_mark_eV": -0.7}}, "states_at_the_fermi_level_per_eV_per_atom": 0.12, "mean_states_per_eV_per_atom_in_ranges_from_the_fermi_level": {"−1.5 to 0 eV": 0.48, "−0.3 to 0 eV": 0.27, "0 to 0.3 eV": 0.083, "0 to 1.5 eV": 0.33}, "shares_at_the_fermi_level_percent": {"Bi 6p": 35, "As 4p": 34, "Pt 5d": 16, "As 4s": 5, "Bi 6s": 3, "the rest": 7}, "states_at_the_fermi_level_per_eV_per_atom_of_its_element": {"Pt 5d": 0.055, "Bi 6s": 0.012, "Bi 6p": 0.12, "As 4s": 0.016, "As 4p": 0.12}}, "structure": {"cell": {"a": 6.392}, "sites": [["Pt", "4a", 0.2696, 0.2696, 0.2696], ["Bi", "4a", 0.6259, 0.6259, 0.6259], ["As", "4a", 0.8724, 0.8724, 0.8724]], "relaxed_in": "r²SCAN", "starting_structure": "a guess, made by putting other elements into another crystal's structure, and relaxing or resizing it with learned potentials"}, "ground_state": {"method": "r²SCAN", "program": "our DFT code", "energy_above_hull_meV_per_atom": 56, "magnetic_order": "none"}, "notes_on_the_results": {"notes": ["Within 1.5 eV of the Fermi level the density of states, per eV and atom and averaged over about 0.1 eV, is highest (0.76) at −0.65 eV. It stays above half of that from −2.28 to −0.48 eV, which reaches beyond those 1.5 eV. Within 1.5 eV of the Fermi level it is lowest (0.067) at +0.10 eV."]}, "run_times": {"this_property": ["Our DFT code, r²SCAN single point with density of states (12 atoms, 6×6×6 k-mesh, 11×11×11 k-mesh for the density of states): 26 s on 16 vCPUs (AMD EPYC)."]}}